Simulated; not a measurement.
{"material": "Pm-3m ZrRh₃(111) on R-3c IrF₃(01-12)", "family": "metals on semiconductors and insulators", "design": {"substrate": "IrF3", "film": "ZrRh3", "fit": 1}, "method": "One abrupt interface between two stoichiometric slabs in vacuum, at 0 K, with the film strained to the substrate. Indices are on the axes of each space group's standard setting. Each crystal was relaxed beforehand in r²SCAN+rVV10 in VASP. The learned potential PET-MAD ranked its faces and endings, and with D3 chose the arrangement, and but for magnetic metals and some other magnets set the film's thinning and inner displacements and each slab's far face, which DFT holds as they are. r²SCAN+rVV10 in our DFT code (PAW, 480 eV, dipole correction) relaxed up to 6 Å on each side of the interface, and the same atoms of each slab alone, for up to three pairs of endings. The values are those of the pair with the highest work of separation less the cost of its two cuts, which is the potential's less what the bare slabs gain in DFT. Band edges are those of the unstrained bulk crystals in HSE06, plus any spin–orbit shift from r²SCAN in VASP, lined up by the atoms' potentials in each slab's middle, and followed to the interface along any field there.", "check_against_measurements": {"summary": "The barriers were compared with published measurements on 249 pairs, whatever face was measured and with a pair's two barriers related by its measured gap, and were 0.45 eV off for electrons and 0.53 for holes (root mean square), with the largest misses on wide gaps. Their differences between two substrates under one metal beat predicting none, though for electrons only narrowly without the gaps of over 5 eV, but those between two metals on one substrate didn't: they were 0.44 eV off against 0.38, though 70% of those measured at 0.2 eV or more had the right sign. The works were compared with those of 62 pairs, mostly from liquid drops on ceramics or glass and then raised by 28% (the median by which the solid metals' calculated surface energies exceed their liquids' measured surface tensions), and were 0.76 J/m² too high on average, most of all on nitrides, SiC and diamond, and their differences were worse than predicting none (1.04 against 0.54 J/m²). The dipole is unchecked. Where two metals' barriers were calculated to differ by 0.65 eV or more, the measured difference was typically a third of that, so a ranking of metals is the calculation's, and may not hold in real contacts. The 25 electron barriers that were calculated at 0.6 eV or less, with 1.5 eV or more for holes, were 0.5 eV too low on average. About a fifth of the library was added after this comparison: most of its magnets, ordered alloys and semimetals, every crystal of over 24 atoms, and those with Pr, Nd or a noble gas. Eleven electron barriers with those metals, seven of them Cr's, were then 0.77 eV off, or 0.43 without Cr on BN, which was 2.2 eV too low. Three more were stopped unfinished.", "properties": {"electron barrier": {"bar": "missed, with an error in a change of substrate of 0.63 eV, against a bar of 0.40 and 1.31 for predicting no change", "least_change_taken_as_resolved": "0.65 eV"}, "hole barrier": {"bar": "missed, with an error in a change of substrate of 0.80 eV, against a bar of 0.40 and 1.71 for predicting no change", "least_change_taken_as_resolved": "0.8 eV"}}, "failed": {"a barrier's change between two metals on one substrate": "an error of 0.44 eV, against a bar of 0.40 and 0.38 for predicting no change", "work of separation": "an error in a change of 1.04 J/m², against a bar of 0.45 and 0.54 for predicting no change"}}, "warnings": ["Nothing tests whether the two crystals would react, or whether this interface could be grown. Other faces, endings or oxygen contents can give very different values."], "caution": "Some of these results are doubtful; see the notes after them.", "substrate": {"formula": "IrF3", "space_group": "R-3c", "lattice_lengths_A": [4.888, 4.888, 13.604], "face": "(01-12)", "cells_in_the_ending": 1, "outer_planes_before_relaxing": "F, F₂ at 1.2 Å, Ir₂ at 1.8 Å, F₂ at 2.4 Å", "hse06_gap_eV": 3.23, "r2scan_rvv10_gap_without_spin_orbit_coupling_eV": 1.74, "spin_orbit_coupling_included": true, "bare_ionisation_energy_eV": 8.38, "bare_electron_affinity_eV": 5.15}, "film": {"formula": "ZrRh3", "space_group": "Pm-3m", "lattice_lengths_A": [3.922, 3.922, 3.922], "face": "(111)", "cells_in_the_ending": 1, "outer_planes_before_relaxing": "ZrRh₃, ZrRh₃ at 2.3 Å", "note": "The lattice lengths are the unstrained crystal's, and the bare levels the strained film's.", "bare_work_function_eV": 4.57}, "fit": "2 cells of ZrRh₃(111) on 2 of IrF₃(01-12), with [10-1] along [01-1-1], in 52.2 Å² and 144 atoms; the film is strained by +1.8% and −3.7% in the plane and +0.8% along its normal", "values": {"electron_barrier_eV": 2.38, "hole_barrier_eV": 0.85, "work_of_separation_J_per_m2": 2.24, "shortest_distance_across_A": 2.18, "interface_dipole_eV": -2.96}, "standard_errors": {"electron_barrier_eV": 0.05, "hole_barrier_eV": 0.05, "interface_dipole_eV": 0.05}, "definitions": {"electron_barrier_eV": "The substrate's conduction edge less the Fermi level.", "hole_barrier_eV": "The Fermi level less the substrate's valence edge.", "work_of_separation_J_per_m2": "The energy to part the interface into two relaxed slabs, with the film still strained.", "shortest_distance_across_A": "The shortest distance between an atom of the substrate and one of the film.", "interface_dipole_eV": "How far joining raises the film's levels against the substrate's, from where a common vacuum level puts them.", "standard_errors": "Rough allowances for tied endings, a field in a slab, charge in r²SCAN's bands or a semimetal's gap on the k-mesh. They aren't statistical, and leave out the method's own error."}, "search": ["the learned potential PET-MAD, with D3's dispersion, relaxed 32 placings, and has a work of separation of 2.26 J/m² for this one", "IrF₃ ends, before relaxing and in one cell of its face, in F, F₂ at 1.2 Å, Ir₂ at 1.8 Å, F₂ at 2.4 Å", "ZrRh₃ ends, before relaxing and in one cell of its face, in ZrRh₃, ZrRh₃ at 2.3 Å"], "other_endings": [], "bonding": "shortest distance across 2.18 Å (Zr–F, the film's atom first); contacts within 1.17 times their covalent radii and 0.7 Å of both atoms' shortest: Zr–F 5.7 per nm² at 2.18–2.44 Å, Rh–F 5.7 per nm² at 2.26–2.32 Å, Rh–Ir 3.8 per nm² at 2.69 Å", "structure": {"cell_A": [[0.0, 5.341, 0.0], [-9.776, 0.0, 0.0], [0.0, 0.0, 48.0]], "symbols": "F F F Ir Ir F F F F F F Ir Ir F F F F F F Ir Ir F F F F F F Ir Ir F F F F F F Ir Ir F F F F F F Ir Ir F F F F F F Ir Ir F F F F F F Ir Ir F F F F F F Ir Ir F F F F F F Ir Ir F F F F F F Ir Ir F F F F F F Ir Ir F F F Zr Rh Rh Rh Zr Rh Rh Rh Zr Rh Rh Rh Zr Rh Rh Rh Zr Rh Rh Rh Zr Rh Rh Rh Zr Rh Rh Rh Zr Rh Rh Rh Zr Rh Rh Rh Zr Rh Rh Rh Zr Rh Rh Rh Zr Rh Rh Rh", "substrate_atoms": 96, "positions_from_the_learned_potential_A": [[-0.93, 2.57, 6.89], [-3.36, 3.2, 7.91], [-4.18, 0.54, 7.88], [-4.98, 2.25, 8.58], [-2.55, 4.91, 8.58], [-1.74, 1.31, 9.21], [-0.87, 3.98, 9.22], [-3.32, 4.66, 10.4], [-4.06, 1.97, 10.4], [-0.79, 0.01, 11.56], [-1.65, 2.68, 11.56], [-2.44, 4.41, 12.2], [-4.89, 1.74, 12.2], [-4.1, 3.47, 12.84], [-3.23, 0.8, 12.84], [-0.87, 1.52, 14.01], [-1.58, 4.19, 14.01], [-3.23, 2.24, 15.17], [-4.1, 4.91, 15.17], [-4.89, 1.3, 15.8], [-2.44, 3.97, 15.8], [-1.65, 0.36, 16.44], [-0.79, 3.03, 16.44], [-3.31, 3.75, 17.6], [-4.02, 1.08, 17.6], [-0.79, 4.48, 18.76], [-1.65, 1.81, 18.76], [-2.44, 3.54, 19.4], [-4.89, 0.87, 19.4], [-4.1, 2.6, 20.03], [-3.23, 5.27, 20.03], [-0.87, 0.65, 21.19], [-1.58, 3.32, 21.19], [-3.23, 1.37, 22.35], [-4.1, 4.04, 22.35], [-4.89, 0.43, 23.01], [-2.44, 3.1, 22.99], [-1.64, 4.82, 23.65], [-0.81, 2.14, 23.66], [-3.29, 2.89, 24.79], [-4.13, 0.2, 24.82], [-0.72, 3.54, 26.07], [-1.6, 0.79, 26.09], [-2.39, 2.57, 26.55], [-4.88, 5.21, 26.92], [-3.98, 1.63, 27.43], [-3.1, 4.31, 27.3], [-1.6, 2.16, 28.31], [-5.81, 2.57, 6.89], [-8.25, 3.2, 7.91], [-9.07, 0.54, 7.88], [-0.09, 2.25, 8.58], [-7.44, 4.91, 8.58], [-6.63, 1.31, 9.21], [-5.76, 3.98, 9.22], [-8.2, 4.66, 10.4], [-8.95, 1.97, 10.4], [-5.68, 0.01, 11.56], [-6.54, 2.68, 11.56], [-7.33, 4.41, 12.2], [-0.0, 1.74, 12.2], [-8.99, 3.47, 12.84], [-8.12, 0.8, 12.84], [-5.75, 1.52, 14.01], [-6.47, 4.19, 14.01], [-8.12, 2.24, 15.17], [-8.99, 4.91, 15.17], [-9.78, 1.3, 15.8], [-7.33, 3.97, 15.8], [-6.54, 0.36, 16.44], [-5.68, 3.03, 16.44], [-8.2, 3.75, 17.6], [-8.91, 1.08, 17.6], [-5.68, 4.48, 18.76], [-6.54, 1.81, 18.76], [-7.33, 3.54, 19.4], [-9.78, 0.87, 19.4], [-8.99, 2.6, 20.03], [-8.12, 5.27, 20.03], [-5.75, 0.65, 21.19], [-6.47, 3.32, 21.19], [-8.12, 1.37, 22.35], [-8.99, 4.04, 22.35], [-0.0, 0.42, 23.01], [-7.33, 3.1, 22.99], [-6.53, 4.81, 23.65], [-5.7, 2.14, 23.66], [-8.19, 2.81, 24.77], [-9.01, 0.16, 24.82], [-5.6, 3.51, 26.09], [-6.52, 0.78, 26.12], [-7.3, 2.57, 26.54], [-9.77, 5.23, 26.91], [-8.95, 1.7, 27.31], [-8.01, 4.28, 27.4], [-6.54, 2.42, 28.35], [-9.3, 1.08, 41.07], [-1.97, 2.42, 41.09], [-9.31, 3.75, 41.11], [-1.97, 5.08, 41.09], [-1.1, 3.75, 38.88], [-8.44, 2.41, 38.87], [-1.1, 1.08, 38.87], [-8.44, 5.08, 38.87], [-2.69, 1.08, 36.6], [-0.25, 5.08, 36.6], [-2.69, 3.75, 36.6], [-0.25, 2.41, 36.6], [-9.19, 1.08, 34.35], [-1.85, 2.42, 34.33], [-9.18, 3.75, 34.33], [-1.84, 5.09, 34.33], [-0.98, 3.77, 32.05], [-8.33, 2.44, 32.08], [-1.01, 1.08, 32.05], [-8.33, 5.1, 32.05], [-7.55, 3.84, 29.76], [-0.16, 5.13, 29.55], [-2.58, 3.77, 29.92], [-0.05, 2.44, 29.93], [-4.41, 3.75, 41.07], [-6.85, 5.09, 41.09], [-4.43, 1.08, 41.11], [-6.85, 2.41, 41.09], [-5.99, 1.08, 38.88], [-3.55, 5.08, 38.87], [-5.99, 3.75, 38.87], [-3.55, 2.41, 38.87], [-7.58, 3.75, 36.6], [-5.14, 2.41, 36.6], [-7.58, 1.08, 36.6], [-5.14, 5.08, 36.6], [-4.3, 3.75, 34.35], [-6.74, 5.08, 34.33], [-4.28, 1.08, 34.34], [-6.74, 2.41, 34.33], [-5.86, 1.05, 32.07], [-3.45, 5.06, 32.07], [-5.9, 3.74, 32.04], [-3.43, 2.39, 32.08], [-2.66, 1.01, 29.83], [-4.94, 2.4, 29.94], [-7.44, 1.07, 29.94], [-5.05, 5.03, 29.54]], "relaxed_positions_A": [[-0.93, 2.57, 6.89], [-3.36, 3.2, 7.91], [-4.18, 0.54, 7.88], [-4.98, 2.25, 8.58], [-2.55, 4.91, 8.58], [-1.74, 1.31, 9.21], [-0.87, 3.98, 9.22], [-3.32, 4.66, 10.4], [-4.06, 1.97, 10.4], [-0.79, 0.01, 11.56], [-1.65, 2.68, 11.56], [-2.44, 4.41, 12.2], [-4.89, 1.74, 12.2], [-4.1, 3.47, 12.84], [-3.23, 0.8, 12.84], [-0.87, 1.52, 14.01], [-1.58, 4.19, 14.01], [-3.23, 2.24, 15.17], [-4.1, 4.91, 15.17], [-4.89, 1.3, 15.8], [-2.44, 3.97, 15.8], [-1.65, 0.36, 16.44], [-0.79, 3.03, 16.44], [-3.31, 3.75, 17.6], [-4.02, 1.08, 17.6], [-0.79, 4.48, 18.76], [-1.65, 1.81, 18.76], [-2.44, 3.54, 19.4], [-4.89, 0.87, 19.4], [-4.1, 2.6, 20.03], [-3.23, 5.27, 20.03], [-0.87, 0.65, 21.19], [-1.58, 3.32, 21.19], [-3.23, 1.37, 22.35], [-4.1, 4.04, 22.35], [-4.89, 0.43, 23.02], [-2.45, 3.1, 22.99], [-1.65, 4.82, 23.65], [-0.82, 2.15, 23.67], [-3.34, 2.91, 24.76], [-4.12, 0.22, 24.83], [-0.75, 3.55, 26.08], [-1.63, 0.81, 26.06], [-2.44, 2.58, 26.51], [-4.93, 5.24, 26.9], [-4.05, 1.67, 27.37], [-3.16, 4.31, 27.27], [-1.66, 2.21, 28.28], [-5.81, 2.57, 6.89], [-8.25, 3.2, 7.91], [-9.07, 0.54, 7.88], [-0.09, 2.25, 8.58], [-7.44, 4.91, 8.58], [-6.63, 1.31, 9.21], [-5.76, 3.98, 9.22], [-8.2, 4.66, 10.4], [-8.95, 1.97, 10.4], [-5.68, 0.01, 11.56], [-6.54, 2.68, 11.56], [-7.33, 4.41, 12.2], [-0.0, 1.74, 12.2], [-8.99, 3.47, 12.84], [-8.12, 0.8, 12.84], [-5.75, 1.52, 14.01], [-6.47, 4.19, 14.01], [-8.12, 2.24, 15.17], [-8.99, 4.91, 15.17], [-9.78, 1.3, 15.8], [-7.33, 3.97, 15.8], [-6.54, 0.36, 16.44], [-5.68, 3.03, 16.44], [-8.2, 3.75, 17.6], [-8.91, 1.08, 17.6], [-5.68, 4.48, 18.76], [-6.54, 1.81, 18.76], [-7.33, 3.54, 19.4], [-9.78, 0.87, 19.4], [-8.99, 2.6, 20.03], [-8.12, 5.27, 20.03], [-5.75, 0.65, 21.19], [-6.47, 3.32, 21.19], [-8.12, 1.37, 22.35], [-8.99, 4.04, 22.35], [-0.0, 0.43, 23.02], [-7.34, 3.1, 22.98], [-6.54, 4.82, 23.65], [-5.71, 2.15, 23.67], [-8.23, 2.83, 24.75], [-9.0, 0.19, 24.83], [-5.64, 3.55, 26.07], [-6.56, 0.8, 26.09], [-7.34, 2.58, 26.51], [-9.82, 5.25, 26.91], [-8.99, 1.71, 27.3], [-8.05, 4.3, 27.4], [-6.55, 2.42, 28.3], [-9.25, 1.08, 41.07], [-1.92, 2.43, 41.08], [-9.26, 3.75, 41.1], [-1.92, 5.08, 41.08], [-1.05, 3.76, 38.87], [-8.39, 2.42, 38.87], [-1.05, 1.09, 38.86], [-8.39, 5.09, 38.87], [-2.64, 1.09, 36.6], [-0.2, 5.09, 36.6], [-2.64, 3.76, 36.6], [-0.2, 2.42, 36.6], [-9.13, 1.08, 34.35], [-1.8, 2.43, 34.32], [-9.13, 3.76, 34.32], [-1.79, 5.1, 34.32], [-0.93, 3.78, 32.04], [-8.28, 2.45, 32.06], [-0.94, 1.09, 32.05], [-8.27, 5.11, 32.03], [-7.49, 3.88, 29.73], [-0.13, 5.15, 29.6], [-2.54, 3.77, 29.88], [-0.02, 2.45, 29.9], [-4.36, 3.75, 41.07], [-6.8, 5.1, 41.08], [-4.38, 1.08, 41.1], [-6.8, 2.41, 41.08], [-5.94, 1.09, 38.87], [-3.5, 5.09, 38.87], [-5.94, 3.76, 38.86], [-3.5, 2.42, 38.87], [-7.53, 3.76, 36.6], [-5.09, 2.42, 36.6], [-7.53, 1.09, 36.6], [-5.09, 5.09, 36.6], [-4.25, 3.76, 34.35], [-6.69, 5.08, 34.31], [-4.24, 1.09, 34.32], [-6.69, 2.41, 34.32], [-5.82, 1.06, 32.06], [-3.39, 5.07, 32.06], [-5.84, 3.75, 32.03], [-3.38, 2.4, 32.06], [-2.59, 1.01, 29.84], [-4.9, 2.4, 29.91], [-7.42, 1.09, 29.91], [-5.01, 5.04, 29.59]], "largest_force_eV_per_A": 0.079}, "notes_on_the_results": {"known_limit": "An outer plane is only partly filled on IrF₃(01-12) (which keeps F of a plane of F₂). Such a face's bare levels may be far from a real surface's, and so may the line-up where the crystals hardly bond. Against measurements of liquid metals on crystals with a gap, this method's works of separation did worse than predicting no change. They are those of ideal, clean faces, and can be many times the measured ones, above all on diamond, SiC and nitrides. Our DFT code often warns that a k-mesh, which is shifted off Γ, lacks the crystal's symmetry. For 107 bulk crystals with that warning, the HSE06 gaps were within 0.1 eV of VASP's. Its effect on the slabs is untested.", "warnings": ["The slab of IrF₃ carries a field, by which its levels are put 0.34 eV higher at the interface than in its middle. The values are less sure for that.", "Alone, the slab of IrF₃ has states deep in its gap, as a face that isn't fully reconstructed does. Its bare levels, the dipole and the work may therefore be far from a real surface's."]}, "run_times": ["structure search with the learned potential PET-MAD and D3 (144 atoms): 591 s on 16 vCPUs (AMD EPYC).", "r²SCAN+rVV10 potentials and edges of a bulk crystal in our DFT code (8 atoms): 5 s on 16 vCPUs (AMD EPYC).", "HSE06 band edges of a bulk crystal in our DFT code (8 atoms): 9 s on 16 vCPUs (AMD EPYC).", "r²SCAN+rVV10 relaxation of a slab in our DFT code, 3 runs (48 to 144 atoms): 48 to 815 s each on 16 vCPUs (AMD EPYC, Intel Xeon).", "r²SCAN+rVV10 single point of a slab in our DFT code (144 atoms): 174 s on 60 vCPUs (AMD EPYC).", "r²SCAN+rVV10 single point of a slab in our DFT code, 2 runs (48 to 96 atoms): 135 to 203 s each on 16 vCPUs (AMD EPYC)."]}